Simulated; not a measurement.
{"series": "The size of Te on a site of As in crystals with a gap, at the charge +1", "what_changes": "the host", "about": "These values are gathered from the members' own records, and the series may have further members that aren't given here. A pair of members is compared in the methods that have both. The methods disagree on it if two put it in opposite orders, each by more than any stated margin, and it's otherwise too close to tell if one is within that margin. Signs are counted likewise. A percentage is null where the mean size is within the margin. Agreement between methods doesn't show that they're right.", "quantities": [{"quantity": "the relaxation volume with the Fermi level tied to the conduction band's edge, in Å³", "methods_and_checks": ["Plane-wave PAW DFT, from supercells' stresses, with each method on its own lattice. Against measurements, and as a share of their mean size, HSE06 missed the volumes of 12 dopants in Si, Ge, GaAs and diamond by 20% on average, the pressure shifts of 16 levels in Si, Ge, GaAs and InP by 19%, and the traceless dipoles of 6 defects in Si and diamond by 26%, with every clear sign right. Most of those levels' shifts are largely the band's own. No other host was checked, and so no oxide or nitride."], "members": [{"member": "In0.5Ga0.5As ordered in (001) planes", "HSE06": 31.5, "DD-r²SCAN": 31.0, "r²SCAN": 30.8}, {"member": "zinc-blende AlAs", "HSE06": 7.8, "DD-r²SCAN": 8.4, "r²SCAN": 8.5}, {"member": "zinc-blende GaAs", "HSE06": 32.5, "DD-r²SCAN": 32.0, "r²SCAN": 31.9}], "agreement": {"margin": 0.7, "all methods": {"on_each_member's_sign": {"agree": 3, "disagree": 0}, "on_each_pair's_order": {"agree": 3, "disagree": 0}}, "DD-r²SCAN against HSE06": {"on_each_member's_sign": {"agree": 3, "disagree": 0}, "on_each_pair's_order": {"agree": 3, "disagree": 0}, "mean_difference": -0.133, "mean_absolute_difference_as_percent_of_the_mean_size": 2.2, "mean_absolute_difference_in_changes_between_members_as_percent_of_their_mean_size": 4.5}, "r²SCAN against HSE06": {"on_each_member's_sign": {"agree": 3, "disagree": 0}, "on_each_pair's_order": {"agree": 3, "disagree": 0}, "mean_difference": -0.2, "mean_absolute_difference_as_percent_of_the_mean_size": 2.8, "mean_absolute_difference_in_changes_between_members_as_percent_of_their_mean_size": 5.7}}}]}